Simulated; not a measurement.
{"series": "Pairs of Ge on a site of Zr with a defect on a site of Zr in monoclinic ZrO2, at the charge -3", "what_changes": "the partner", "about": "These values are gathered from the members' own records, and the series may have further members that aren't given here. A pair of members is compared in the methods that have both. The methods disagree on it if two put it in opposite orders, each by more than any stated margin, and it's otherwise too close to tell if one is within that margin. Signs are counted likewise. A percentage is null where the mean size is within the margin. Agreement between methods doesn't show that they're right.", "quantities": [{"quantity": "the relaxation volume with the Fermi level tied to the valence band's edge, in Å³", "methods_and_checks": ["Plane-wave PAW DFT, from supercells' stresses, with each method on its own lattice. Against measurements, and as a share of their mean size, HSE06 missed the volumes of 12 dopants in Si, Ge, GaAs and diamond by 20% on average, the pressure shifts of 16 levels in Si, Ge, GaAs and InP by 19%, and the traceless dipoles of 6 defects in Si and diamond by 26%, with every clear sign right. Most of those levels' shifts are largely the band's own. No other host was checked, and so no oxide or nitride."], "members": [{"member": "Al on a site of Zr", "HSE06": 5.6, "DD-r²SCAN": 11.0, "r²SCAN": 10.4}, {"member": "Ga on a site of Zr", "HSE06": 6.9, "DD-r²SCAN": 11.3, "r²SCAN": 10.8}, {"member": "La on a site of Zr", "note": "In the search this pair lay above its separated parts at every Fermi level, so it isn't bound, and would last only while they can't move.", "HSE06": 25.8, "DD-r²SCAN": 31.1, "r²SCAN": 30.4}, {"member": "Ti on a site of Zr", "note": "In the search this pair lay above its separated parts at every Fermi level, so it isn't bound, and would last only while they can't move.", "HSE06": 8.0, "DD-r²SCAN": 12.7, "r²SCAN": 11.6}, {"member": "Y on a site of Zr", "note": "In the search this pair lay above its separated parts at every Fermi level, so it isn't bound, and would last only while they can't move.", "HSE06": 15.5, "DD-r²SCAN": 19.7, "r²SCAN": 19.1}], "agreement": {"margin": 0.7, "all methods": {"on_each_member's_sign": {"agree": 5, "disagree": 0}, "on_each_pair's_order": {"agree": 9, "disagree": 0, "too_close_to_tell": 1}}, "DD-r²SCAN against HSE06": {"on_each_member's_sign": {"agree": 5, "disagree": 0}, "on_each_pair's_order": {"agree": 9, "disagree": 0, "too_close_to_tell": 1}, "mean_difference": 4.8, "mean_absolute_difference_as_percent_of_the_mean_size": 38.8, "mean_absolute_difference_in_changes_between_members_as_percent_of_their_mean_size": 6.7}, "r²SCAN against HSE06": {"on_each_member's_sign": {"agree": 5, "disagree": 0}, "on_each_pair's_order": {"agree": 9, "disagree": 0, "too_close_to_tell": 1}, "mean_difference": 4.1, "mean_absolute_difference_as_percent_of_the_mean_size": 33.2, "mean_absolute_difference_in_changes_between_members_as_percent_of_their_mean_size": 6.9}}}]}